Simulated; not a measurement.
{"formula": "NaRaH3", "space_group": "Pm-3m", "property": "effective masses", "method": {"name": "r²SCAN without spin–orbit coupling or phonons, as the bare bands' conductivity masses, averaged over each edge's carriers at 300 K", "program": "The DFT code and BoltzTraP2 26.3.1", "known_error": "In our tests against HSE06 with spin–orbit coupling, r²SCAN's mean masses were 8% off for the electrons of 12 semiconductors and 13% off for the holes of nine, which were mostly too light."}, "notes": ["The distance to the next band is the least at one k-point, among the states within 0.1 eV of the edge.", "The remaining notes are on the crystal's structure and ground state.", "Nearly all the compounds of Ra from which the hull is built are copies of like elements' compounds, so a missing competing phase is likelier than usual.", "The gap in r²SCAN is typically 20 to 30% too narrow, by our tests."], "values": {"electron_mass_mₑ": 0.35, "electron_density_of_states_mass_mₑ": 0.71, "effective_density_of_conduction_states_at_300_K_per_cm3": 1.5e+19, "conduction_bottom_at": "M", "distance_to_the_next_conduction_band_eV": 2.54, "hole_mass_mₑ": 0.79, "hole_density_of_states_mass_mₑ": 1.6, "effective_density_of_valence_states_at_300_K_per_cm3": 5e+19, "valence_top_at": "X", "distance_to_the_next_valence_band_eV": 1.12}, "structure": {"cell": {"a": 4.338}, "sites": [["Na", "1a", 0, 0, 0], ["Ra", "1b", 0.5, 0.5, 0.5], ["H", "3d", 0.5, 0, 0]], "relaxed_in": "r²SCAN", "starting_structure": "a guess, made by putting other elements into another crystal's structure, with its cell estimated from like compounds, by learned potentials and a fit to DFT's volumes"}, "ground_state": {"method": "r²SCAN", "program": "dft", "energy_above_hull_meV_per_atom": 0, "magnetic_order": "none"}, "run_times": {"this_property": ["r²SCAN single point with band energies, 6 runs (5 atoms, 108 k-points): from 3 s (bands at 102 k-points) to 11 s (bands at 320 k-points) on 4 vCPUs (Intel Xeon), summing to 41 s.", "BoltzTraP2, band interpolation and Boltzmann transport (5 atoms, 2 bands, 240 irreducible k-points): 13 s on 4 vCPUs (AMD EPYC).", "Together these used 3.6 vCPU-minutes."]}}